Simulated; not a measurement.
{"material": "P3₁21 GeO₂(10-10) on P6₃/mmc WSe₂(0001)", "family": "junctions of semiconductors and insulators", "design": {"substrate": "WSe2", "film": "GeO2 P3_121", "fit": 1}, "method": "One abrupt interface between two stoichiometric slabs in vacuum, at 0 K, with the film strained to the substrate. Each crystal was relaxed beforehand in r²SCAN+rVV10 in VASP. The learned potential PET-MAD ranked its faces and endings, and with D3 chose the arrangement, and but for a ferromagnet set the film's thinning and inner displacements and each slab's far face, which DFT holds as they are. r²SCAN+rVV10 in our DFT code (PAW, 480 eV, dipole correction) relaxed up to 6 Å on each side of the interface, and the same atoms of each slab alone, for up to three pairs of endings. The values are those of the pair with the highest work of separation less what its two cuts cost in the potential. Band edges are those of the unstrained bulk crystals in HSE06, plus any spin–orbit shift from r²SCAN in VASP, lined up by the atoms' potentials in each slab's middle, and followed to the interface along any field there.", "check_against_measurements": {"summary": "The valence offsets were compared with published measurements on 103 pairs, whatever face was measured, and the conduction offsets on 40, many of them derived from measured gaps. They were 0.91 and 0.93 eV off (root mean square). Half of the valence offsets were within 0.38 eV, but 19 missed by over 1 eV, and the worst by 3.9 eV. Sorted afterwards, those with a face that is said to be made neutral by a partly filled plane, or with a warning of a field, did no better than predicting no change, and those with a gap of over 6 eV were about 1.2 eV off. The work and the dipole are unchecked. About a fifth of the library was added after this comparison: most of its magnets, ordered alloys and semimetals, every crystal of over 24 atoms, and those with Pr, Nd or a noble gas.", "properties": {"valence offset": {"bar": "missed, with a mean error in a change of 0.92 eV, against a bar of 0.35 and 1.76 for predicting no change", "least_change_taken_as_resolved": "0.95 eV"}, "conduction offset": {"bar": "missed, with a mean error in a change of 0.70 eV, against a bar of 0.35 and 1.42 for predicting no change", "least_change_taken_as_resolved": "0.95 eV"}}}, "known_limit": "Where a line on other endings gives only their values, their warnings weren't printed. Such an ending may have a field, charge in its bands, next to no gap or rearranged atoms, as about half of those in a test of junctions did.", "warnings": ["Nothing tests whether the two crystals would react, or whether this interface could be grown. Other faces, endings or oxygen contents can give very different values."], "caution": "Some of these results are doubtful; see the notes after them.", "substrate": {"formula": "WSe2", "space_group": "P6_3/mmc", "lattice_lengths_A": [3.299, 3.299, 13.083], "face": "(0001)", "cells_in_the_ending": 1, "outer_planes_before_relaxing": "Se, W at 1.7 Å", "hse06_gap_eV": 1.42, "spin_orbit_coupling_included": true, "bare_ionisation_energy_eV": 5.12, "bare_electron_affinity_eV": 3.7}, "film": {"formula": "GeO2", "space_group": "P3_121", "lattice_lengths_A": [4.927, 4.927, 5.651], "face": "(10-10)", "cells_in_the_ending": 1, "outer_planes_before_relaxing": "O, GeO at 0.5 Å, GeO at 1.2 Å, O at 1.6 Å", "hse06_gap_eV": 5.43, "spin_orbit_coupling_included": true, "bare_ionisation_energy_eV": 9.52, "bare_electron_affinity_eV": 4.09}, "fit": "2 cells of GeO₂(10-10) on 6 of WSe₂(0001), with [0001] along [1-100], in 56.6 Å² and 162 atoms; the film is strained by +1.1% and +0.4% in the plane and −0.4% along its normal", "values": {"valence_offset_eV": -4.09, "conduction_offset_eV": -0.08, "work_of_separation_J_per_m2": 0.26, "shortest_distance_across_A": 3.06, "interface_dipole_eV": 0.31, "alignment": "between types I and II, as the two conduction edges are nearly level"}, "standard_errors": {}, "definitions": {"valence_offset_eV": "The film's valence edge less the substrate's.", "conduction_offset_eV": "The film's conduction edge less the substrate's.", "work_of_separation_J_per_m2": "The energy to part the interface into two relaxed slabs, with the film still strained.", "shortest_distance_across_A": "The shortest distance between an atom of the substrate and one of the film.", "interface_dipole_eV": "How far joining raises the film's levels against the substrate's, from where a common vacuum level puts them."}, "search": ["the learned potential PET-MAD, with D3's dispersion, relaxed 32 placings of 2 pairs of endings, and has a work of separation of 0.28 J/m² for this one", "WSe₂ ends, before relaxing and in one cell of its face, in Se, W at 1.7 Å", "GeO₂ ends, before relaxing and in one cell of its face, in O, GeO at 0.5 Å, GeO at 1.2 Å, O at 1.6 Å"], "other_endings": ["in the same DFT with GeO₂ ending in O, Ge at 0.4 Å, O at 0.7 Å, O at 1.7 Å, which ranks 0.05 J/m² behind: valence offset −4.50 eV, conduction offset −0.49 eV, dipole +0.08 eV and work of separation 0.22 J/m²"], "bonding": "shortest distance across 3.06 Å (O–Se, the film's atom first); contacts within 1.17 times their covalent radii and 0.7 Å of both atoms' shortest: none", "structure": {"cell_A": [[0.0, 5.715, 0.0], [-9.898, 0.0, 0.0], [0.0, 0.0, 60.48]], "symbols": "Se W Se Se W Se Se W Se Se W Se Se W Se Se W Se Se W Se Se W Se Se W Se Se W Se Se W Se Se W Se Se W Se Se W Se Se W Se Se W Se Se W Se Se W Se Se W Se Se W Se Se W Se Se W Se Se W Se Se W Se O Ge O O O Ge Ge O O O Ge O O O Ge Ge O O O Ge O O O Ge Ge O O O Ge O O O Ge Ge O O O Ge O O O Ge Ge O O O Ge O O O Ge Ge O O O Ge O O O Ge Ge O O O Ge O O O Ge Ge O O O Ge O O O Ge Ge O O O Ge O O O Ge Ge O O", "substrate_atoms": 72, "positions_from_the_learned_potential_A": [[-4.94, 0.95, 7.25], [-6.59, 1.9, 8.91], [-4.95, 0.95, 10.57], [-6.6, 1.9, 13.89], [-4.95, 0.95, 15.56], [-6.6, 1.9, 17.22], [-4.95, 0.95, 20.43], [-6.6, 1.9, 22.1], [-4.95, 0.95, 23.76], [-6.61, 2.01, 27.09], [-4.96, 1.06, 28.74], [-6.61, 2.01, 30.41], [-6.59, 3.8, 7.25], [-8.24, 4.76, 8.91], [-6.59, 3.8, 10.57], [-8.25, 4.76, 13.89], [-6.6, 3.81, 15.56], [-8.25, 4.76, 17.22], [-6.6, 3.81, 20.43], [-8.25, 4.76, 22.1], [-6.6, 3.81, 23.76], [-8.25, 4.87, 27.09], [-6.61, 3.91, 28.75], [-8.26, 4.87, 30.41], [-1.64, 0.95, 7.25], [-3.3, 1.9, 8.91], [-1.65, 0.95, 10.57], [-3.3, 1.9, 13.89], [-1.65, 0.95, 15.56], [-3.3, 1.9, 17.22], [-1.65, 0.95, 20.43], [-3.3, 1.9, 22.1], [-1.65, 0.95, 23.76], [-3.31, 2.01, 27.08], [-1.65, 1.05, 28.73], [-3.29, 2.01, 30.38], [-3.29, 3.8, 7.25], [-4.95, 4.76, 8.91], [-3.3, 3.8, 10.57], [-4.95, 4.76, 13.89], [-3.3, 3.81, 15.56], [-4.95, 4.76, 17.22], [-3.3, 3.81, 20.43], [-4.95, 4.76, 22.1], [-3.3, 3.81, 23.76], [-4.96, 4.87, 27.09], [-3.3, 3.92, 28.74], [-4.96, 4.87, 30.41], [-8.24, 0.95, 7.25], [-9.89, 1.9, 8.91], [-8.24, 0.95, 10.57], [-0.0, 1.9, 13.89], [-8.25, 0.95, 15.56], [-0.0, 1.9, 17.22], [-8.25, 0.95, 20.43], [-0.0, 1.9, 22.1], [-8.25, 0.95, 23.76], [-0.0, 2.01, 27.08], [-8.26, 1.06, 28.75], [-0.01, 2.01, 30.41], [-9.89, 3.8, 7.25], [-1.65, 4.76, 8.91], [-9.89, 3.8, 10.57], [-1.65, 4.76, 13.89], [-0.0, 3.81, 15.56], [-1.65, 4.76, 17.22], [-0.0, 3.81, 20.43], [-1.65, 4.76, 22.1], [-0.0, 3.81, 23.76], [-1.66, 4.86, 27.08], [-0.01, 3.91, 28.74], [-1.65, 4.87, 30.4], [-6.0, 2.77, 53.22], [-1.73, 1.41, 52.33], [-6.52, 5.64, 53.23], [-3.38, 1.86, 51.99], [-4.27, 4.56, 51.87], [-5.91, 4.28, 52.33], [-3.44, 3.31, 50.97], [-6.77, 3.94, 50.81], [-5.99, 1.04, 50.76], [-4.11, 2.82, 49.45], [-5.15, 1.41, 49.3], [-4.25, 5.67, 48.97], [-6.23, 1.83, 47.98], [-6.94, 4.62, 47.68], [-3.63, 5.16, 47.42], [-6.11, 3.26, 46.97], [-4.47, 3.79, 46.71], [-3.75, 0.87, 46.41], [-6.73, 2.76, 45.42], [-2.75, 1.35, 45.07], [-6.73, 5.64, 44.72], [-3.75, 1.83, 43.73], [-4.47, 4.62, 43.43], [-6.11, 5.16, 43.16], [-3.63, 3.26, 42.72], [-6.94, 3.79, 42.45], [-6.23, 0.87, 42.16], [-4.25, 2.76, 41.17], [-5.22, 1.35, 40.82], [-4.26, 5.64, 40.47], [-6.23, 1.83, 39.48], [-6.94, 4.62, 39.18], [-3.63, 5.16, 38.91], [-6.11, 3.23, 38.45], [-4.49, 3.81, 38.18], [-3.76, 0.86, 37.91], [-6.66, 2.61, 36.9], [-2.76, 1.35, 36.59], [-7.67, 0.02, 35.7], [-3.77, 2.11, 35.41], [-4.73, 2.7, 33.01], [-5.49, 4.08, 33.8], [-3.17, 2.29, 33.79], [-7.21, 3.88, 33.68], [-4.59, 5.31, 34.4], [-1.05, 2.77, 53.22], [-6.67, 1.41, 52.33], [-1.57, 5.64, 53.23], [-8.33, 1.86, 51.99], [-9.21, 4.56, 51.87], [-0.97, 4.28, 52.33], [-8.39, 3.31, 50.97], [-1.83, 3.94, 50.81], [-1.04, 1.04, 50.76], [-9.06, 2.82, 49.45], [-0.21, 1.41, 49.3], [-9.2, 5.67, 48.97], [-1.28, 1.83, 47.98], [-1.99, 4.62, 47.68], [-8.58, 5.16, 47.42], [-1.16, 3.26, 46.97], [-9.42, 3.79, 46.71], [-8.7, 0.87, 46.41], [-1.78, 2.76, 45.42], [-7.7, 1.35, 45.07], [-1.78, 5.64, 44.72], [-8.7, 1.83, 43.73], [-9.42, 4.62, 43.43], [-1.16, 5.16, 43.16], [-8.58, 3.26, 42.72], [-1.99, 3.79, 42.45], [-1.28, 0.87, 42.16], [-9.2, 2.76, 41.17], [-0.27, 1.35, 40.82], [-9.21, 5.64, 40.47], [-1.28, 1.83, 39.48], [-1.99, 4.62, 39.18], [-8.58, 5.16, 38.91], [-1.14, 3.25, 38.49], [-9.41, 3.82, 38.17], [-8.8, 0.94, 37.96], [-1.67, 2.66, 36.94], [-8.04, 1.57, 36.51], [-1.91, 5.65, 35.95], [-8.92, 2.77, 35.51], [-9.82, 5.1, 34.05], [-1.68, 5.23, 34.26], [-8.46, 4.37, 34.88], [-2.14, 3.69, 33.57], [-2.22, 0.9, 33.26]], "relaxed_positions_A": [[-4.94, 0.95, 7.25], [-6.59, 1.9, 8.91], [-4.95, 0.95, 10.57], [-6.6, 1.9, 13.89], [-4.95, 0.95, 15.56], [-6.6, 1.9, 17.22], [-4.95, 0.95, 20.43], [-6.6, 1.9, 22.1], [-4.95, 0.95, 23.76], [-6.61, 1.99, 27.08], [-4.97, 1.04, 28.75], [-6.62, 1.99, 30.41], [-6.59, 3.8, 7.25], [-8.24, 4.76, 8.91], [-6.59, 3.8, 10.57], [-8.25, 4.76, 13.89], [-6.6, 3.81, 15.56], [-8.25, 4.76, 17.22], [-6.6, 3.81, 20.43], [-8.25, 4.76, 22.1], [-6.6, 3.81, 23.76], [-8.26, 4.84, 27.08], [-6.62, 3.89, 28.75], [-8.27, 4.85, 30.41], [-1.64, 0.95, 7.25], [-3.3, 1.9, 8.91], [-1.65, 0.95, 10.57], [-3.3, 1.9, 13.89], [-1.65, 0.95, 15.56], [-3.3, 1.9, 17.22], [-1.65, 0.95, 20.43], [-3.3, 1.9, 22.1], [-1.65, 0.95, 23.76], [-3.31, 1.99, 27.08], [-1.65, 1.03, 28.73], [-3.29, 1.99, 30.38], [-3.29, 3.8, 7.25], [-4.95, 4.76, 8.91], [-3.3, 3.8, 10.57], [-4.95, 4.76, 13.89], [-3.3, 3.81, 15.56], [-4.95, 4.76, 17.22], [-3.3, 3.81, 20.43], [-4.95, 4.76, 22.1], [-3.3, 3.81, 23.76], [-4.96, 4.85, 27.09], [-3.31, 3.9, 28.75], [-4.97, 4.85, 30.42], [-8.24, 0.95, 7.25], [-9.89, 1.9, 8.91], [-8.24, 0.95, 10.57], [0.0, 1.9, 13.89], [-8.25, 0.95, 15.56], [0.0, 1.9, 17.22], [-8.25, 0.95, 20.43], [0.0, 1.9, 22.1], [-8.25, 0.95, 23.76], [-0.01, 1.99, 27.06], [-8.26, 1.04, 28.74], [-0.01, 1.99, 30.41], [-9.89, 3.8, 7.25], [-1.65, 4.76, 8.91], [-9.89, 3.8, 10.57], [-1.65, 4.76, 13.89], [0.0, 3.81, 15.56], [-1.65, 4.76, 17.22], [0.0, 3.81, 20.43], [-1.65, 4.76, 22.1], [0.0, 3.81, 23.76], [-1.66, 4.84, 27.07], [-0.01, 3.89, 28.74], [-1.65, 4.85, 30.4], [-5.99, 2.77, 53.17], [-1.71, 1.41, 52.28], [-6.51, 5.64, 53.18], [-3.37, 1.86, 51.94], [-4.25, 4.56, 51.82], [-5.9, 4.28, 52.28], [-3.43, 3.31, 50.92], [-6.76, 3.94, 50.77], [-5.98, 1.04, 50.72], [-4.1, 2.82, 49.4], [-5.14, 1.41, 49.25], [-4.24, 5.67, 48.92], [-6.22, 1.83, 47.93], [-6.93, 4.62, 47.63], [-3.62, 5.16, 47.37], [-6.09, 3.26, 46.92], [-4.46, 3.79, 46.66], [-3.74, 0.87, 46.36], [-6.71, 2.76, 45.37], [-2.74, 1.35, 45.02], [-6.72, 5.64, 44.67], [-3.74, 1.83, 43.68], [-4.46, 4.62, 43.38], [-6.09, 5.16, 43.12], [-3.62, 3.26, 42.67], [-6.93, 3.79, 42.4], [-6.22, 0.87, 42.11], [-4.24, 2.76, 41.12], [-5.21, 1.35, 40.77], [-4.25, 5.64, 40.42], [-6.22, 1.83, 39.43], [-6.93, 4.62, 39.13], [-3.62, 5.16, 38.86], [-6.1, 3.23, 38.4], [-4.47, 3.81, 38.14], [-3.75, 0.88, 37.89], [-6.65, 2.6, 36.85], [-2.76, 1.34, 36.54], [-7.67, -0.0, 35.7], [-3.78, 2.11, 35.37], [-4.75, 2.68, 32.98], [-5.48, 4.1, 33.73], [-3.19, 2.27, 33.74], [-7.2, 3.92, 33.64], [-4.55, 5.29, 34.38], [-1.04, 2.77, 53.17], [-6.66, 1.41, 52.28], [-1.56, 5.64, 53.18], [-8.32, 1.86, 51.94], [-9.2, 4.56, 51.82], [-0.95, 4.28, 52.28], [-8.38, 3.31, 50.92], [-1.81, 3.94, 50.77], [-1.03, 1.04, 50.72], [-9.05, 2.82, 49.4], [-0.19, 1.41, 49.25], [-9.19, 5.67, 48.92], [-1.27, 1.83, 47.93], [-1.98, 4.62, 47.63], [-8.57, 5.16, 47.37], [-1.14, 3.26, 46.92], [-9.41, 3.79, 46.66], [-8.69, 0.87, 46.36], [-1.76, 2.76, 45.37], [-7.68, 1.35, 45.02], [-1.77, 5.64, 44.67], [-8.69, 1.83, 43.68], [-9.41, 4.62, 43.38], [-1.14, 5.16, 43.12], [-8.57, 3.26, 42.67], [-1.98, 3.79, 42.4], [-1.27, 0.87, 42.11], [-9.19, 2.76, 41.12], [-0.26, 1.35, 40.77], [-9.2, 5.64, 40.42], [-1.27, 1.83, 39.43], [-1.98, 4.62, 39.13], [-8.57, 5.16, 38.86], [-1.14, 3.25, 38.43], [-9.41, 3.82, 38.13], [-8.78, 0.95, 37.94], [-1.65, 2.65, 36.89], [-8.03, 1.57, 36.46], [-1.93, 5.62, 35.94], [-8.91, 2.76, 35.48], [-9.83, 5.1, 34.05], [-1.7, 5.21, 34.23], [-8.46, 4.37, 34.83], [-2.13, 3.66, 33.56], [-2.22, 0.88, 33.25]], "largest_force_eV_per_A": 0.073}, "notes_on_the_results": {"warnings": ["The interface has rearranged, moving an atom of O in GeO₂ by 2.7 Å. The work includes that, and another search could end elsewhere."]}, "run_times": ["structure search with the learned potential PET-MAD and D3 (162 atoms): 729 s on 16 vCPUs (AMD EPYC).", "r²SCAN+rVV10 potentials and edges of a bulk crystal in our DFT code, 2 runs (6 to 9 atoms): 4 to 6 s each on 16 vCPUs (AMD EPYC).", "HSE06 band edges of a bulk crystal in our DFT code, 2 runs (6 to 9 atoms): 9 to 15 s each on 16 vCPUs (AMD EPYC).", "r²SCAN+rVV10 relaxation of a slab in our DFT code, 5 runs (72 to 162 atoms): 37 to 792 s each on 16 vCPUs (AMD EPYC, Intel Xeon).", "r²SCAN+rVV10 single point of a slab in our DFT code, 5 runs (72 to 162 atoms): 36 to 203 s each on 16 vCPUs (AMD EPYC, Intel Xeon)."]}